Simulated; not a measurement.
{"property": "nucleation of a metal on a surface: a small cluster, flat against heaped", "metal": "Cu", "atoms": 6, "substrate": "Si(111), with one CH₃ on each top Si atom", "series": ["Cu clusters on Si(111), with one CH₃ on each top Si atom, by the number of atoms", "Clusters of 6 atoms on Si(111), with one CH₃ on each top Si atom, by the metal", "Clusters of 6 Cu atoms, by the substrate"], "slab": "The slab was cut from the bulk crystal, with 3 bilayers and an H-capped back. The lowest bilayer and its H are held. Its cell has 99 atoms. A cluster on top may be only metastable, and bindings can't be compared between metals here.", "method": "Plane-wave PAW DFT, with a dipole correction, a 2×2 k-mesh and 0.03 eV of Gaussian smearing, from which the energies are extrapolated to none. r²SCAN+rVV10 (cutoff 510 eV) chose the structures. PBEsol (510 eV) and rev-vdW-DF2 (510 eV) relaxed those again wherever they give a value, with no wider search. All are on r²SCAN+rVV10's lattice. HSE06+D3(BJ) (510 eV) gives single points on r²SCAN+rVV10's structures. In the DFT code each final energy had a search for lower electronic states with collinear spins, which doesn't try every magnetic order. There is no spin–orbit, zero-point or thermal term, and no vibrations were calculated. The free atom is in each method's lowest state, which needn't be the real atom's.", "search": "The learned potentials PET-MAD-S v1.6.0 and PET-OMat-S v1.0.0 (with D3) and a third one relaxed 578 random, grown and altered starts, some of them as deep as the lone adatom, and any that split or came within 4.3 Å of its periodic image was dropped. r²SCAN+rVV10 at 450 eV on a 1×1 k-mesh shifted off Γ began to relax 31 of their low structures, and went on with 12, of which 5 had the full settings. A potential also chose some of the relaxations' steps, but every structure here ends on DFT's own forces (at most 0.06 eV/Å, or 0.08 in the other relaxed methods).", "definitions": "A cluster is heaped if an atom sits on top of others, or stands over 1.2 Å above one and clearly further from the slab, so an upright one counts. Any other is called flat, and can be tilted, puckered or even three-dimensional. Either may be a saddle. One under which a bond of the slab has parted counts apart, as reacted. Reactions, alloying and defects weren't searched for. But for their difference, the energies are of the lower of flat and heaped, and a positive binding is a gain.", "known_errors": "This method missed our own marks against measurements. In r²SCAN+rVV10, dimers' binding on metals had a median error of 47% (0.09 eV; always guessing the measured median gives 34%), too strong in 6 of 14, with the right sign in 10 of 11 changes over 0.1 eV. Lone atoms' binding, nearly all on metals, had a median error of 26% (0.53 eV; always guessing the measured median gives 15%), too strong in 21 of 26, with the right sign in 48 of 62 changes over 0.1 eV. Whether the flat cluster of six is the lower gave the observed wetting in 50 of 59 pairs, and wrongly said 'wets' in 9 and 'does not wet' in 0, while guessing that metals alone are wetted gets 50. No nitride, silica or passivated face was among these. A search of twice the effort from another seed, on 25 random pairs of this sort, ended over 0.1 eV lower for 8 of 129 structures and as much higher for 1 (by at most 1.2 eV, or 11% of that one's binding against free atoms). It found 6 forms that the first hadn't, and missed 3. With a denser mesh (and a metal one layer thicker) or a wider sheet, the binding per atom of 12 clusters of four against free atoms moved by at most 0.09 eV (2%). Heaped less flat moved by at most 0.11 eV (10% of its mean size), but for one case whose new search missed the lowest heap, by 2.0 eV.", "doubts": ["Some of these results are doubtful; see the notes after them."], "energies_eV": {"heaped less flat, for the whole cluster (positive if flat is lower)": {"r²SCAN+rVV10": -0.28, "PBEsol": -0.44, "rev-vdW-DF2": -0.03, "HSE06+D3(BJ)": -0.02}, "binding of the last atom, against a lone adatom": {"r²SCAN+rVV10": -0.74, "PBEsol": -2.5}, "energy per atom over the bulk metal": {"r²SCAN+rVV10": 1.88, "PBEsol": 1.8, "rev-vdW-DF2": 1.62}, "binding per atom, against free atoms": {"r²SCAN+rVV10": 2.25, "PBEsol": 2.28, "rev-vdW-DF2": 1.97, "HSE06+D3(BJ)": 1.82}, "binding against two clusters, of 3 and 3 atoms": {"r²SCAN+rVV10": -0.63, "PBEsol": -2.53, "rev-vdW-DF2": 0.82}}, "agreement_on_the_sign": {"heaped less flat, for the whole cluster (positive if flat is lower)": "too close to tell, as a value is within 0.05 eV of zero", "binding per atom, against lone adatoms": "the methods disagree"}, "reacted_over_the_lowest_intact_in_r²SCAN+rVV10_eV": -4.47, "structures_in_r²SCAN+rVV10": {"surface_cell_ang": [[11.53, 0.0], [-5.77, 9.99]], "flat": {"shape": "planar", "raised_atoms": 0, "distances_between_neighbours_ang": [2.31, 2.31, 2.31, 2.31, 2.31, 2.31, 2.36, 2.36, 2.36], "each_atom's_nearest_in_the_slab_ang": ["H 2.02, C 2.66", "H 2.75", "H 2.77", "H 2.77", "H 2.19", "H 2.09, C 2.73"], "heights_over_the_clean_slab's_highest_atom_but_H_ang": [2.35, 3.04, 3.06, 3.06, 2.54, 2.42], "largest_move_of_a_slab_atom_but_H_ang": 0.09, "bader_charge_e": 0.07, "atoms'_Hirshfeld_moments_muB": [0.0, 0.0, 0.0, 0.0, 0.0, 0.0], "moment_of_the_cell_muB": 0.0, "highest_filled_and_lowest_empty_level_on_the_mesh_from_the_vacuum_eV": [-4.92, -3.7], "binding_within_the_cluster_lifted_off_and_frozen_eV": 12.21, "binding_of_that_frozen_cluster_to_the_slab_eV": 1.04, "distance_to_its_periodic_image_ang": 7.6, "atoms_from_its_middle_ang": ["Cu 2.55 0.04 -0.40", "Cu 0.71 -1.17 0.29", "Cu 0.67 1.18 0.31", "Cu -1.35 -0.03 0.32", "Cu -1.33 2.22 -0.20", "Cu -1.25 -2.24 -0.33"], "nearest_slab_atoms_ang": ["H 2.76 -0.09 -2.40", "H -1.54 -2.35 -2.39", "H -1.36 2.52 -2.36", "C 3.81 0.03 -2.75", "H 4.21 0.97 -2.36", "C -1.96 -3.31 -2.74", "H 0.56 -0.78 -2.42", "H -1.06 -0.09 -2.43", "H -1.36 -4.13 -2.36", "H 0.35 0.97 -2.43", "H 4.40 -0.80 -2.36", "C -1.97 3.36 -2.74", "H -2.98 -3.40 -2.35", "H -2.99 3.26 -2.35", "H -1.55 4.29 -2.35", "H 2.24 -2.35 -2.34", "H 0.85 -3.41 -2.35", "H 2.48 2.52 -2.35", "H -3.24 -0.77 -2.34", "H 0.87 3.21 -2.34", "H -3.46 0.97 -2.35"]}, "heaped": {"shape": "three-dimensional", "raised_atoms": 3, "distances_between_neighbours_ang": [2.28, 2.31, 2.33, 2.33, 2.36, 2.37, 2.39, 2.41, 2.41, 2.42, 2.44, 2.48], "each_atom's_nearest_in_the_slab_ang": ["H 1.84, C 2.18", "H 3.56", "H 3.60", "H 3.81", "H 2.11, H 2.13, C 2.44", "H 2.62"], "heights_over_the_clean_slab's_highest_atom_but_H_ang": [2.04, 3.83, 3.81, 4.05, 2.21, 2.98], "largest_move_of_a_slab_atom_but_H_ang": 0.15, "bader_charge_e": 0.01, "atoms'_Hirshfeld_moments_muB": [0.0, 0.0, 0.0, 0.0, 0.0, 0.0], "moment_of_the_cell_muB": 0.0, "highest_filled_and_lowest_empty_level_on_the_mesh_from_the_vacuum_eV": [-4.33, -3.66], "binding_within_the_cluster_lifted_off_and_frozen_eV": 12.3, "binding_of_that_frozen_cluster_to_the_slab_eV": 1.22, "distance_to_its_periodic_image_ang": 7.8, "atoms_from_its_middle_ang": ["Cu -0.47 -0.23 -1.11", "Cu 0.12 -1.65 0.68", "Cu -2.01 -0.56 0.65", "Cu -0.15 0.81 0.90", "Cu 0.77 1.86 -0.94", "Cu 1.75 -0.22 -0.18"], "nearest_slab_atoms_ang": ["H -0.50 0.33 -2.87", "H 0.17 2.69 -2.78", "H 1.82 1.95 -2.79", "H -0.17 -1.48 -2.87", "C -0.83 -0.68 -3.22", "H -1.87 -0.87 -2.93", "C 1.21 2.78 -3.15", "H 2.12 -0.70 -2.73", "H 1.63 3.72 -2.78", "H -2.04 1.96 -2.71", "H 3.54 0.34 -2.75", "C 3.13 -0.59 -3.14"]}, "reacted": {"shape": "three-dimensional", "distances_between_neighbours_ang": [2.4, 2.4, 2.44, 2.45, 2.49, 2.5, 2.5, 2.53, 2.56, 2.58, 2.6, 2.94], "each_atom's_nearest_in_the_slab_ang": ["Si 2.42, Si 2.46, Si 2.48, Si 2.51, Si 2.59, Si 2.74", "Si 2.44, Si 2.47, Si 2.53", "Si 2.37, Si 2.43, Si 2.44, Si 2.50, H 2.68", "Si 2.25, Si 2.33, Si 2.38", "Si 2.35, Si 2.37, Si 2.43, Si 2.44, Si 2.57", "Si 2.37, Si 2.38, Si 2.41, Si 2.49"], "heights_over_the_clean_slab's_highest_atom_but_H_ang": [-1.5, -3.39, -1.38, -1.43, -3.62, -2.64], "slab_bonds_parted": {"Si–Si": 3}, "largest_move_of_a_slab_atom_but_H_ang": 2.46, "atoms'_Hirshfeld_moments_muB": [0.0, 0.0, 0.0, 0.0, 0.0, 0.0], "moment_of_the_cell_muB": 0.0, "highest_filled_and_lowest_empty_level_on_the_mesh_from_the_vacuum_eV": [-3.76, -3.31], "distance_to_its_periodic_image_ang": 8.4, "atoms_from_its_middle_ang": ["Cu 0.97 -1.54 0.83", "Cu -0.37 -0.61 -1.06", "Cu -0.56 0.96 0.95", "Cu -1.59 -1.26 0.90", "Cu -0.12 1.85 -1.29", "Cu 1.68 0.60 -0.32"], "nearest_slab_atoms_ang": ["Si -0.33 -0.66 2.67", "Si -0.67 -2.95 -0.41", "Si -0.81 3.85 -0.25", "Si 3.31 -0.77 0.72", "Si -0.74 1.46 -3.55", "Si -2.55 0.50 -0.39", "Si 1.56 0.56 2.06", "Si 1.23 0.36 -2.67", "Si -0.76 3.73 -2.69", "Si 1.14 2.78 0.75", "Si 1.17 -4.10 0.51", "H -3.33 -0.42 2.70", "H -1.87 2.36 2.82", "Si 3.07 -2.91 -0.28", "H 0.67 -3.42 2.87", "H -1.56 -3.41 2.68", "Si -2.74 2.69 0.48", "Si -0.74 -2.98 -2.74", "Si -4.44 -0.66 0.48", "Si -2.60 -4.00 0.49", "Si -2.68 0.40 -2.74", "Si 1.17 -1.85 -3.50", "C -2.83 2.62 2.38", "C 1.11 -4.30 2.40", "C -4.36 -0.63 2.39", "C -2.46 -3.96 2.40", "H 3.26 -1.54 3.10", "H 0.40 3.15 3.12", "H -3.31 -3.43 2.84"]}}, "states_in_HSE06+D3(BJ)": {"flat": {"moment_of_the_cell_muB": 0.0, "highest_filled_and_lowest_empty_level_on_the_mesh_from_the_vacuum_eV": [-5.11, -3.45]}, "heaped": {"moment_of_the_cell_muB": 0.0, "highest_filled_and_lowest_empty_level_on_the_mesh_from_the_vacuum_eV": [-4.33, -3.43]}, "clean slab": {"band_edges_from_the_vacuum_on_a_3x3_mesh_through_Gamma_eV": [-4.23, -2.56]}, "D3's_part_of_heaped_less_flat_which_can_jump_with_coordination_eV": 0.16}, "lone_adatom": {"binding_against_the_free_atom_eV": {"r²SCAN+rVV10": 2.26, "PBEsol": 2.62, "rev-vdW-DF2": 1.73, "HSE06+D3(BJ)": 1.81}, "in_r²SCAN+rVV10": {"each_atom's_nearest_in_the_slab_ang": ["Si 2.39, Si 2.39, Si 2.39, Si 2.49, Si 2.63, Si 2.63"], "heights_over_the_clean_slab's_highest_atom_but_H_ang": [-3.34], "largest_move_of_a_slab_atom_but_H_ang": 0.08, "bader_charge_e": 0.06, "atoms'_Hirshfeld_moments_muB": [0.0], "moment_of_the_cell_muB": 0.1, "work_function_eV": 2.85}}, "free_atom's_unpaired_electrons": {"r²SCAN+rVV10": 1.0, "PBEsol": 1.0, "rev-vdW-DF2": 1.0, "HSE06+D3(BJ)": 1.0}, "bulk_metal_cohesive_energy_eV": {"r²SCAN+rVV10": 4.14, "PBEsol": 4.08, "rev-vdW-DF2": 3.6}, "clean_slab_in_r²SCAN+rVV10": {"band_edges_from_the_vacuum_on_a_3x3_mesh_through_Gamma_eV": [-3.96, -2.72]}, "other_runs": "Those of the lone adatom, the clean slab and the other references are in this pair's record of two atoms, and each smaller cluster's in its own.", "notes_on_the_results": {"doubts": ["The lone adatom lies 3.3 Å below the slab's highest atom but H, and so in the surface or a hollow of it.", "Under the heaped cluster of 5, a slab atom over 4.5 Å away moved by 0.5 Å, so its energy may include a change of the surface itself.", "An atom of the heaped cluster of 5 lies 5.0 Å below the slab's highest atom but H, and so in the surface or a hollow of it.", "In r²SCAN+rVV10 the lone adatom has sunk into the surface, while 6 of the 6 atoms of the cluster that the energies use lie over 1.5 Å higher. So its bindings against lone adatoms include the cost of bringing those up, and don't say how atoms bind when they meet on top of the surface.", "The lowest clusters of 2, 3 and 5 lie at another depth than this size's, by over 1.5 Å. So a binding that counts from such a one includes a change of place, and can be large and of either sign.", "With 4 Cu, a heaped structure that was about 1.1 eV lower on the rough settings didn't keep that form as it was relaxed further. So the heaped one that is left lies high, and the energies that would rest on it are left out.", "With 3, 4, 5 and 6 Cu a reacted structure lies lower in r²SCAN+rVV10, so the intact ones that the energies use are only metastable.", "The program questioned the state or energy of the flat cluster of 5 in r²SCAN+rVV10 (unconfirmed_state)."]}, "run_times": ["relaxations with a learned potential, and not DFT, 5 runs (105 atoms): 1 to 29 s each on one shared H100.", "search for a cluster's structures on the learned potential PET-MAD-S v1.6.0 (105 atoms): 827 s on 8 vCPUs (AMD EPYC).", "search for a cluster's structures on the learned potential PET-OMat-S v1.0.0 (105 atoms): 710 s on 8 vCPUs (Intel Xeon).", "r²SCAN+rVV10 points of a first look at a cluster, in the DFT code, 8 runs (105 atoms): 67 to 210 s each on 8 vCPUs (AMD EPYC, Intel Xeon).", "r²SCAN+rVV10 points of a first look at a cluster (first steps chosen on PET-MAD-S v1.6.0, corrected to them), in the DFT code, 9 runs (105 atoms): 79 to 192 s each on 8 vCPUs (AMD EPYC, Intel Xeon).", "r²SCAN+rVV10 points of a first look at a cluster (first steps chosen on PET-OMat-S v1.0.0, corrected to them), in the DFT code, 10 runs (105 atoms): 83 to 533 s each on 8 vCPUs (AMD EPYC, Intel Xeon).", "r²SCAN+rVV10 points that relax a cluster (first steps chosen on PET-MAD-S v1.6.0, corrected to them), in the DFT code, 2 runs (105 atoms): 43 to 57 s each on 8 vCPUs (AMD EPYC).", "r²SCAN+rVV10 points that relax a cluster (first steps chosen on PET-OMat-S v1.0.0, corrected to them), in the DFT code, 5 runs (105 atoms): 39 to 104 s each on 8 vCPUs (AMD EPYC, Intel Xeon).", "r²SCAN+rVV10 points that relax a cluster, in the DFT code, 2 runs (105 atoms): 31 to 70 s each on 8 vCPUs (AMD EPYC, Intel Xeon).", "r²SCAN+rVV10 points that relax a cluster, with the search for lower states (first steps chosen on PET-OMat-S v1.0.0, corrected to them), in the DFT code, 2 runs (105 atoms): 243 to 705 s each on 16 vCPUs (AMD EPYC, Intel Xeon).", "r²SCAN+rVV10 points that relax a cluster, with the search for lower states (first steps chosen on PET-MAD-S v1.6.0, corrected to them), in the DFT code (105 atoms): 213 s on 16 vCPUs (AMD EPYC).", "r²SCAN+rVV10 points that relax a cluster, with the search for lower states, in the DFT code, 2 runs (105 atoms): 289 to 349 s each on 16 vCPUs (AMD EPYC).", "search for a cluster's structures at the lone adatom's depth, on the learned potential PET-MAD-S v1.6.0, 2 runs (105 atoms): 286 to 350 s each on 16 vCPUs (AMD EPYC, Intel Xeon).", "search for a cluster's structures at the lone adatom's depth, on the learned potential PET-OMat-S v1.0.0, 2 runs (105 atoms): 251 to 261 s each on 16 vCPUs (AMD EPYC).", "r²SCAN+rVV10 points of a first look at a cluster (first steps chosen on PET-MAD-S v1.6.0, corrected to them), in the DFT code, 3 runs (105 atoms): 21 to 27 s each on one H100.", "r²SCAN+rVV10 points of a first look at a cluster (first steps chosen on PET-OMat-S v1.0.0, corrected to them), in the DFT code (105 atoms): 24 s on one H100.", "r²SCAN+rVV10 points that relax a cluster (first steps chosen on PET-MAD-S v1.6.0, corrected to them), in the DFT code (105 atoms): 19 s on one H100.", "r²SCAN+rVV10 points that relax a cluster (first steps chosen on PET-OMat-S v1.0.0, corrected to them), in the DFT code (105 atoms): 15 s on one H100.", "PBEsol points that relax a cluster, with the search for lower states (first steps chosen on PET-MAD-S v1.6.0, corrected to them), in the DFT code (105 atoms): 367 s on 16 vCPUs (Intel Xeon).", "rev-vdW-DF2 points that relax a cluster, with the search for lower states (first steps chosen on PET-MAD-S v1.6.0, corrected to them), in the DFT code (105 atoms): 157 s on 16 vCPUs (AMD EPYC).", "HSE06+D3(BJ) single point of a cluster on its slab, with the search for lower states, in the DFT code, 2 runs (105 atoms): 41 to 43 s each on one H200.", "r²SCAN+rVV10 single points of a cluster lifted off its slab, with the search for lower states, in the DFT code, 2 runs (6 atoms): 102 to 244 s each on 8 vCPUs (AMD EPYC, Intel Xeon).", "PBEsol points that relax a cluster, with the search for lower states, in the DFT code (105 atoms): 123 s on 16 vCPUs (AMD EPYC).", "rev-vdW-DF2 points that relax a cluster, with the search for lower states, in the DFT code (105 atoms): 322 s on 16 vCPUs (Intel Xeon)."]}